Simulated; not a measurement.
{"series": "Ordered monolayers: R = benzyl; bare Pt(111); 4.28 molecules per nm²", "what_changes": "the head", "about": "These values are gathered from the members' own records, and the series may have further members that aren't given here. A pair of members is compared in the methods that have both. The methods disagree on it if two put it in opposite orders, each by more than any stated margin, and it's otherwise too close to tell if one is within that margin. Signs are counted likewise. A percentage is null where the mean size is within the margin. Agreement between methods doesn't show that they're right.", "quantities": [{"quantity": "the energy of the equation, per molecule, in eV", "methods_and_checks": ["Plane-wave PAW DFT in VASP 6.6.1, at 0 K with no vibrations. rev-vdW-DF2 relaxed the structures, and r²SCAN+rVV10, optB88-vdW and BEEF-vdW are single points on those. These calculations missed our marks against measured monolayers, as their changes of work function are off by 69 to 87%, mostly too negative, and their energies are unchecked. A second, harder search of 55 random layers found a packing over 0.1 eV lower for 3 of them, by up to 0.3 eV (16%). It moved their changes of work function, which depend strongly on the packing, by about 0.14 eV (12%) on average, and by up to 1.6 eV."], "members": [{"member": "R–COOH → RCOO* + ½ H₂", "note": "This layer is overcrowded: in rev-vdW-DF2 that of 3.75 per nm², at -0.85 eV a molecule, is lower even per area.", "rev-vdW-DF2": -0.68, "r²SCAN+rVV10": -0.9, "optB88-vdW": -0.89, "BEEF-vdW": 0.03}, {"member": "R–PO(OH)₂ → RPO₃H* + ½ H₂", "rev-vdW-DF2": -1.08, "r²SCAN+rVV10": -1.33, "optB88-vdW": -1.34, "BEEF-vdW": -0.33}, {"member": "R–SH → RS* + ½ H₂", "rev-vdW-DF2": -1.9, "r²SCAN+rVV10": -2.1, "optB88-vdW": -1.96, "BEEF-vdW": -1.25}], "agreement": {"margin": 0.1, "all methods": {"on_each_member's_sign": {"agree": 2, "disagree": 0, "too_close_to_tell": 1}, "on_each_pair's_order": {"agree": 3, "disagree": 0}}, "r²SCAN+rVV10 against rev-vdW-DF2": {"on_each_member's_sign": {"agree": 3, "disagree": 0}, "on_each_pair's_order": {"agree": 3, "disagree": 0}, "mean_difference": -0.223, "mean_absolute_difference_as_percent_of_the_mean_size": 18.3, "mean_absolute_difference_in_changes_between_members_as_percent_of_their_mean_size": 4.1}, "optB88-vdW against rev-vdW-DF2": {"on_each_member's_sign": {"agree": 3, "disagree": 0}, "on_each_pair's_order": {"agree": 3, "disagree": 0}, "mean_difference": -0.177, "mean_absolute_difference_as_percent_of_the_mean_size": 14.5, "mean_absolute_difference_in_changes_between_members_as_percent_of_their_mean_size": 16.4}, "BEEF-vdW against rev-vdW-DF2": {"on_each_member's_sign": {"agree": 2, "disagree": 0, "too_close_to_tell": 1}, "on_each_pair's_order": {"agree": 3, "disagree": 0}, "mean_difference": 0.703, "mean_absolute_difference_as_percent_of_the_mean_size": 57.7, "mean_absolute_difference_in_changes_between_members_as_percent_of_their_mean_size": 8.2}}}, {"quantity": "the change of work function, in eV", "methods_and_checks": ["Plane-wave PAW DFT in VASP 6.6.1, at 0 K with no vibrations. rev-vdW-DF2 relaxed the structures, and r²SCAN+rVV10, optB88-vdW and BEEF-vdW are single points on those. These calculations missed our marks against measured monolayers, as their changes of work function are off by 69 to 87%, mostly too negative, and their energies are unchecked. A second, harder search of 55 random layers found a packing over 0.1 eV lower for 3 of them, by up to 0.3 eV (16%). It moved their changes of work function, which depend strongly on the packing, by about 0.14 eV (12%) on average, and by up to 1.6 eV."], "members": [{"member": "R–COOH → RCOO* + ½ H₂", "note": "This layer is overcrowded: in rev-vdW-DF2 that of 3.75 per nm², at -0.85 eV a molecule, is lower even per area.", "rev-vdW-DF2": -1.75, "r²SCAN+rVV10": -1.73, "optB88-vdW": -1.68, "BEEF-vdW": -1.58}, {"member": "R–PO(OH)₂ → RPO₃H* + ½ H₂", "rev-vdW-DF2": -1.84, "r²SCAN+rVV10": -1.78, "optB88-vdW": -1.78, "BEEF-vdW": -1.65}, {"member": "R–SH → RS* + ½ H₂", "rev-vdW-DF2": -2.21, "r²SCAN+rVV10": -2.19, "optB88-vdW": -2.16, "BEEF-vdW": -2.04}], "agreement": {"margin": 0.3, "all methods": {"on_each_member's_sign": {"agree": 3, "disagree": 0}, "on_each_pair's_order": {"agree": 2, "disagree": 0, "too_close_to_tell": 1}}, "r²SCAN+rVV10 against rev-vdW-DF2": {"on_each_member's_sign": {"agree": 3, "disagree": 0}, "on_each_pair's_order": {"agree": 2, "disagree": 0, "too_close_to_tell": 1}, "mean_difference": 0.0333, "mean_absolute_difference_as_percent_of_the_mean_size": 1.7, "mean_absolute_difference_in_changes_between_members_as_percent_of_their_mean_size": 8.7}, "optB88-vdW against rev-vdW-DF2": {"on_each_member's_sign": {"agree": 3, "disagree": 0}, "on_each_pair's_order": {"agree": 2, "disagree": 0, "too_close_to_tell": 1}, "mean_difference": 0.06, "mean_absolute_difference_as_percent_of_the_mean_size": 3.1, "mean_absolute_difference_in_changes_between_members_as_percent_of_their_mean_size": 4.3}, "BEEF-vdW against rev-vdW-DF2": {"on_each_member's_sign": {"agree": 3, "disagree": 0}, "on_each_pair's_order": {"agree": 2, "disagree": 0, "too_close_to_tell": 1}, "mean_difference": 0.177, "mean_absolute_difference_as_percent_of_the_mean_size": 9.1, "mean_absolute_difference_in_changes_between_members_as_percent_of_their_mean_size": 4.3}}}]}